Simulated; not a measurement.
{"formula": "FrSnSb", "space_group": "P6_3mc", "property": "effective masses", "method": {"name": "r²SCAN+rVV10 without spin–orbit coupling or phonons, as the bare bands' conductivity masses, averaged over each edge's carriers at 300 K", "program": "The DFT code and BoltzTraP2 26.3.1"}, "notes": ["A carrier's mass is the harmonic mean over directions.", "The distance to the next band is the least at one k-point, among the states within 0.1 eV of the edge.", "Spin–orbit coupling on its heavy atoms can change the masses markedly.", "Coordinates of k are in the reciprocal axes of the conventional cell.", "The remaining notes are on the crystal's structure and ground state.", "Nearly all the compounds of Fr from which the hull is built are copies of like elements' compounds, so a missing competing phase is likelier than usual.", "The ground state's two gaps alone don't show whether spin–orbit coupling has inverted the bands.", "With spin–orbit coupling a gap in r²SCAN+rVV10 is usually too narrow, unless the bands are inverted, so it needn't be nearer the real one than the gap without."], "caution": "Some of these results are doubtful; see the notes after them.", "values": {"electron_mass_mₑ": 0.17, "electron_masses_by_direction_mₑ": {"in the ab plane": 0.22, "along c": 0.11}, "electron_density_of_states_mass_mₑ": 0.19, "effective_density_of_conduction_states_at_300_K_per_cm3": 2.1e+18, "conduction_bottom_at": "Γ", "distance_to_the_next_conduction_band_eV": 0.45, "hole_mass_mₑ": 0.21, "hole_masses_by_direction_mₑ": {"in the ab plane": 0.4, "along c": 0.11}, "hole_density_of_states_mass_mₑ": 0.68, "effective_density_of_valence_states_at_300_K_per_cm3": 1.4e+19, "valence_top_at": "near k = (0.04, 0.03, 0)", "distance_to_the_next_valence_band_eV": 0.81}, "structure": {"cell": {"a": 4.473, "c": 14.483}, "sites": [["Fr", "2b", "1/3", "2/3", 0], ["Sn", "2a", 0, 0, 0.2091], ["Sb", "2b", "1/3", "2/3", 0.3042]], "relaxed_in": "r²SCAN+rVV10", "starting_structure": "a guess, made by putting other elements into another crystal's structure, with its cell estimated from like compounds, by learned potentials and a fit to DFT's volumes"}, "ground_state": {"method": "r²SCAN+rVV10", "program": "dft", "energy_above_hull_meV_per_atom": 0, "magnetic_order": "none"}, "notes_on_the_results": {"notes": ["Spin–orbit coupling may invert these bands, which would make these masses false.", "The remaining notes are on the crystal's structure and ground state.", "In r²SCAN+rVV10, a gap as narrow as this crystal's is often half the real one, or less."], "on_the_method": {"known_error": "Spin–orbit coupling takes much of this crystal's gap, so these masses can be far off, which our tests don't cover."}}, "run_times": {"this_property": ["r²SCAN+rVV10 single point with band energies, 3 runs (6 atoms, 147 k-points): from 26 s (bands at 1 k-point) to 69 s (bands at 85 k-points) on 4 vCPUs (Intel Xeon), summing to 2.3 min.", "r²SCAN+rVV10 single point with band energies, 4 runs (6 atoms, 147 k-points): from 21 s (bands at 92 k-points) to 65 s (bands at 320 k-points) on 16 vCPUs (Intel Xeon), summing to 2.8 min.", "BoltzTraP2, band interpolation and Boltzmann transport (6 atoms, 3 bands, 266 irreducible k-points): 10 s on 4 vCPUs (Intel Xeon).", "Together these used 54 vCPU-minutes."]}}